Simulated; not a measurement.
{"formula": "Mg3Zr2Pt2", "space_group": "R-3m", "property": "orbital make-up of the electronic states", "method": {"name": "r²SCAN, with Löwdin's projections of the states", "program": "our DFT code", "known_error": "In our tests on 61 crystals, our DFT code and VASP agreed within 0.05 eV on a centre and 1 point on a share nine times in ten, but another choice of orbitals often changes a share by 10 to 60% of itself, and typically moves a centre by 0.1 eV, or by 0.3 for an early metal's d and 0.7 for a metal's p."}, "notes": ["Our DFT code projects the states on free atoms' orbitals, made orthogonal by Löwdin's method, and our own script averages over energy, so counts and shares are approximate.", "A shell's centre is the mean energy of the middle 80% of its filled states, over all its element's atoms, and its marks are the means around their 10% and 90% points. Its count includes its share of the bonds, so a formally empty shell has one too.", "Energies are from the Fermi level, and states are counted down to −12 eV, or −17 for Zr 4d. A shell may have gaps between its marks, so its centre is a mean and needn't be a level. Weight in a distant band can pull a mark far out, and the centre too.", "Densities of states are of both spins, and are converged to about 5%, except beside narrow peaks and in dips. Those at the Fermi level are averaged over about 0.1 eV, so beside a steep edge they take in its tail.", "These states are calculated without spin–orbit coupling, which would split Pt 5d."], "caution": "Some of these results are doubtful; see the notes after them.", "structure": {"cell": {"a": 4.732, "c": 21.387}, "sites": [["Mg", "3a", 0, 0, 0], ["Mg", "6c", 0, 0, 0.137], ["Zr", "6c", 0, 0, 0.3907], ["Pt", "6c", 0, 0, 0.2627]], "relaxed_in": "r²SCAN", "starting_structure": "a guess, made by putting other elements into another crystal's structure, and relaxing or resizing it with learned potentials"}, "values": {"filled_shells": {"Zr 4d": {"electrons_per_atom": 3.4, "centre_eV": -2.34, "lower_mark_eV": -4.8, "upper_mark_eV": -0.3}, "Pt 5d": {"electrons_per_atom": 9.0, "centre_eV": -4.0, "lower_mark_eV": -4.7, "upper_mark_eV": -3.1}}, "states_at_the_fermi_level_per_eV_per_atom": 0.5, "mean_states_per_eV_per_atom_in_ranges_from_the_fermi_level": {"−1.5 to 0 eV": 0.54, "−0.3 to 0 eV": 0.67, "0 to 0.3 eV": 0.52, "0 to 1.5 eV": 0.44}, "shares_at_the_fermi_level_percent": {"Zr 4d": 50, "Pt 5d": 6, "the rest": 44}, "states_at_the_fermi_level_per_eV_per_atom_of_its_element": {"Zr 4d": 0.88, "Pt 5d": 0.1}}, "ground_state": {"method": "r²SCAN", "program": "our DFT code", "energy_above_hull_meV_per_atom": 5, "magnetic_order": "none"}, "notes_on_the_results": {"notes": ["Within 1.5 eV of the Fermi level the density of states, per eV and atom and averaged over about 0.1 eV, is highest (0.82) at +1.05 eV. It stays above half of that from +0.93 to +1.23 eV. Within 1.5 eV of the Fermi level it is lowest (0.16) at +0.75 eV.", "The rest of the states lies in shells that aren't named, such as most elements' outer s, or in no orbital, as between the atoms. At the Fermi level it is so large that the named shells are a poor description. Most metals' empty p shells aren't projected on, so their neighbours' counts and shares take in part of that weight."]}, "run_times": {"this_property": ["Our DFT code, r²SCAN single point with density of states (7 atoms, 9×9×9 k-mesh, 16×16×16 k-mesh for the density of states): 17 s on 16 vCPUs (AMD EPYC)."]}}